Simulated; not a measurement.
{"property": "nucleation of a metal on a surface: a small cluster, flat against heaped", "metal": "Bi", "atoms": 3, "substrate": "β-Si₃N₄(10-10) with 4.5 NH₂ and 4.5 NH per nm²", "series": ["Bi clusters on β-Si₃N₄(10-10) with 4.5 NH₂ and 4.5 NH per nm², by the number of atoms", "Clusters of 3 atoms on β-Si₃N₄(10-10) with 4.5 NH₂ and 4.5 NH per nm², by the metal", "Clusters of 3 Bi atoms, by the substrate"], "slab": "The slab was cut from the bulk crystal, with six planes of Si. Its lowest layers are held at the bulk's places, and their cut bonds are capped with H. Its top was annealed with the learned potential PET-MAD-S 1.6, and r²SCAN+rVV10 then chose among several forms. Its cell has 120 atoms.", "method": "Plane-wave PAW DFT, with a dipole correction, a 2×2 k-mesh and 0.03 eV of Gaussian smearing, from which the energies are extrapolated to none. r²SCAN+rVV10 (cutoff 510 eV) chose the structures. PBEsol (510 eV) and rev-vdW-DF2 (510 eV) relaxed those again wherever they give a value, with no wider search. All are on r²SCAN+rVV10's lattice. In the DFT code each final energy had a search for lower electronic states with collinear spins, which doesn't try every magnetic order. There is no spin–orbit, zero-point or thermal term, and no vibrations were calculated. The free atom is in each method's lowest state, which needn't be the real atom's.", "search": "The learned potentials PET-MAD-S v1.6.0 and PET-OMat-S v1.0.0 (with D3) and a third one relaxed 370 random, grown and altered starts, and any that split or came within 4.3 Å of its periodic image was dropped. r²SCAN+rVV10 at 450 eV on a 1×1 k-mesh shifted off Γ began to relax 18 of their low structures, and went on with 8, of which 2 had the full settings. A potential also chose some of the relaxations' steps, but every structure here ends on DFT's own forces (at most 0.06 eV/Å, or 0.08 in the other relaxed methods).", "definitions": "A cluster is heaped if an atom sits on top of others, or stands over 1.2 Å above one and clearly further from the slab, so an upright one counts. Any other is called flat, and can be tilted, puckered or even three-dimensional. Either may be a saddle. One under which a bond of the slab has parted counts apart, as reacted. Reactions, alloying and defects weren't searched for. But for their difference, the energies are of the lower of flat and heaped, and a positive binding is a gain.", "known_errors": "This method missed our own marks against measurements. In r²SCAN+rVV10, dimers' binding on metals had a median error of 47% (0.09 eV; always guessing the measured median gives 34%), too strong in 6 of 14, with the right sign in 10 of 11 changes over 0.1 eV. Lone atoms' binding, nearly all on metals, had a median error of 26% (0.53 eV; always guessing the measured median gives 15%), too strong in 21 of 26, with the right sign in 48 of 62 changes over 0.1 eV. Whether the flat cluster of six is the lower gave the observed wetting in 50 of 59 pairs, and wrongly said 'wets' in 9 and 'does not wet' in 0, while guessing that metals alone are wetted gets 50. No nitride, silica or passivated face was among these. A search of twice the effort from another seed, on 25 random pairs of this sort, ended over 0.1 eV lower for 8 of 129 structures and as much higher for 1 (by at most 1.2 eV, or 11% of that one's binding against free atoms). It found 6 forms that the first hadn't, and missed 3. With a denser mesh (and a metal one layer thicker) or a wider sheet, the binding per atom of 12 clusters of four against free atoms moved by at most 0.09 eV (2%). Heaped less flat moved by at most 0.11 eV (10% of its mean size), but for one case whose new search missed the lowest heap, by 2.0 eV.", "doubts": ["Some of these results are doubtful; see the notes after them."], "energies_eV": {"heaped less flat, for the whole cluster (positive if flat is lower)": {"r²SCAN+rVV10": -0.12, "PBEsol": -0.17, "rev-vdW-DF2": -0.11}, "binding per atom, against lone adatoms": {"r²SCAN+rVV10": 1.52, "PBEsol": 1.99, "rev-vdW-DF2": 1.76}, "binding of the last atom, against a lone adatom": {"r²SCAN+rVV10": 2.18, "PBEsol": 2.63, "rev-vdW-DF2": 2.27}, "binding per atom, against free atoms": {"r²SCAN+rVV10": 1.84, "PBEsol": 2.13, "rev-vdW-DF2": 2.1}}, "agreement_on_the_sign": {"heaped less flat, for the whole cluster (positive if flat is lower)": "all 3 methods agree", "binding per atom, against lone adatoms": "all 3 methods agree"}, "structures_in_r²SCAN+rVV10": {"surface_cell_ang": [[11.56, 0.0], [-1.57, 11.45]], "flat": {"shape": "planar", "raised_atoms": 0, "distances_between_neighbours_ang": [2.92, 2.92, 2.93], "each_atom's_nearest_in_the_slab_ang": ["H 3.01, H 3.06, H 3.40", "H 2.80", "N 2.51, H 2.80, H 2.84"], "heights_over_the_clean_slab's_highest_atom_but_H_ang": [1.59, 1.25, 2.01], "largest_move_of_a_slab_atom_but_H_ang": 0.29, "bader_charge_e": -0.04, "atoms'_Hirshfeld_moments_muB": [0.5, 0.5, -0.1], "moment_of_the_cell_muB": 1.0, "highest_filled_and_lowest_empty_level_on_the_mesh_from_the_vacuum_eV": [-3.91, -2.78], "binding_within_the_cluster_lifted_off_and_frozen_eV": 4.33, "binding_of_that_frozen_cluster_to_the_slab_eV": 1.08, "distance_to_its_periodic_image_ang": 8.7, "atoms_from_its_middle_ang": ["Bi 1.44 -0.88 -0.03", "Bi 0.01 1.65 -0.36", "Bi -1.45 -0.77 0.39"], "nearest_slab_atoms_ang": ["N -2.60 -1.86 -1.56", "H -2.31 -2.81 -1.32", "H -1.05 1.59 -2.96", "H -3.57 -1.66 -1.28", "H 0.92 -0.14 -2.90", "H -0.08 -3.34 -0.99", "H 1.69 4.30 -1.17", "H -4.09 0.48 -1.09", "H 2.95 -1.92 -2.89"]}, "heaped": {"shape": "planar", "raised_atoms": 1, "distances_between_neighbours_ang": [2.92, 2.93, 2.93], "each_atom's_nearest_in_the_slab_ang": ["N 2.46", "H 2.92, H 3.00, H 3.09, H 3.15", "H 3.53"], "heights_over_the_clean_slab's_highest_atom_but_H_ang": [1.12, 1.31, 3.53], "largest_move_of_a_slab_atom_but_H_ang": 0.31, "bader_charge_e": -0.06, "atoms'_Hirshfeld_moments_muB": [-0.1, 0.4, 0.6], "moment_of_the_cell_muB": 1.0, "highest_filled_and_lowest_empty_level_on_the_mesh_from_the_vacuum_eV": [-4.03, -2.88], "binding_within_the_cluster_lifted_off_and_frozen_eV": 4.33, "binding_of_that_frozen_cluster_to_the_slab_eV": 1.19, "distance_to_its_periodic_image_ang": 8.8, "atoms_from_its_middle_ang": ["Bi 0.88 -1.15 -0.87", "Bi -0.30 1.52 -0.67", "Bi -0.58 -0.37 1.54"], "nearest_slab_atoms_ang": ["N -0.76 -2.64 -1.95", "H -0.45 -3.55 -1.59", "H 0.64 0.72 -3.32", "H -1.69 -2.36 -1.61", "H -2.47 -0.41 -1.44", "H 1.74 -3.99 -1.46", "H -1.47 2.55 -3.34", "H 1.57 3.86 -1.64", "H 2.98 -1.28 -3.37"]}}, "lone_adatom": {"binding_against_the_free_atom_eV": {"r²SCAN+rVV10": 0.32, "PBEsol": 0.15, "rev-vdW-DF2": 0.34}, "in_r²SCAN+rVV10": {"each_atom's_nearest_in_the_slab_ang": ["H 3.07, H 3.14, H 3.39, H 3.45"], "heights_over_the_clean_slab's_highest_atom_but_H_ang": [1.25], "largest_move_of_a_slab_atom_but_H_ang": 0.01, "bader_charge_e": 0.03, "atoms'_Hirshfeld_moments_muB": [2.7], "moment_of_the_cell_muB": 3.0, "highest_filled_and_lowest_empty_level_on_the_mesh_from_the_vacuum_eV": [-4.88, -2.83]}}, "free_atom's_unpaired_electrons": {"r²SCAN+rVV10": 3.0, "PBEsol": 3.0, "rev-vdW-DF2": 3.0, "HSE06+D3(BJ)": 3.0}, "clean_slab_in_r²SCAN+rVV10": {"band_edges_from_the_vacuum_on_a_2x2_mesh_through_Gamma_eV": [-4.8, -0.71]}, "other_runs": "Those of the lone adatom, the clean slab and the other references are in this pair's record of two atoms, and each smaller cluster's in its own.", "notes_on_the_results": {"doubts": ["Under the flat cluster of 2, a slab atom over 4.5 Å away moved by 1.4 Å, so its energy may include a change of the surface itself."]}, "run_times": ["relaxations with a learned potential, and not DFT, 4 runs (123 atoms): 1 to 23 s each on one shared H100.", "search for a cluster's structures on the learned potential PET-MAD-S v1.6.0 (123 atoms): 928 s on 8 vCPUs (AMD EPYC).", "search for a cluster's structures on the learned potential PET-OMat-S v1.0.0 (123 atoms): 1,009 s on 8 vCPUs (AMD EPYC).", "r²SCAN+rVV10 points of a first look at a cluster, in the DFT code, 9 runs (123 atoms): 11 to 12 s each on one H100.", "r²SCAN+rVV10 points of a first look at a cluster (first steps chosen on PET-MAD-S v1.6.0, corrected to them), in the DFT code, 6 runs (123 atoms): 20 to 23 s each on one H100.", "r²SCAN+rVV10 points of a first look at a cluster (first steps chosen on PET-OMat-S v1.0.0, corrected to them), in the DFT code, 3 runs (123 atoms): 19 to 20 s each on one H100.", "r²SCAN+rVV10 points that relax a cluster, in the DFT code, 3 runs (123 atoms): 13 to 16 s each on one H100.", "r²SCAN+rVV10 points that relax a cluster (first steps chosen on PET-OMat-S v1.0.0, corrected to them), in the DFT code, 3 runs (123 atoms): 20 to 25 s each on one H100.", "r²SCAN+rVV10 points that relax a cluster (first steps chosen on PET-MAD-S v1.6.0, corrected to them), in the DFT code, 2 runs (123 atoms): 17 to 27 s each on one H100.", "r²SCAN+rVV10 points that relax a cluster, with the search for lower states, in the DFT code (123 atoms): 29 s on one H100.", "r²SCAN+rVV10 points that relax a cluster, with the search for lower states (first steps chosen on PET-MAD-S v1.6.0, corrected to them), in the DFT code (123 atoms): 37 s on one H100.", "PBEsol points that relax a cluster, with the search for lower states, in the DFT code (123 atoms): 35 s on one H100.", "rev-vdW-DF2 points that relax a cluster, with the search for lower states, in the DFT code (123 atoms): 25 s on one H100.", "r²SCAN+rVV10 single points of a cluster lifted off its slab, with the search for lower states, in the DFT code, 2 runs (3 atoms): 11 to 14 s each on one H100.", "PBEsol points that relax a cluster, with the search for lower states (first steps chosen on PET-MAD-S v1.6.0, corrected to them), in the DFT code (123 atoms): 36 s on one H100.", "rev-vdW-DF2 points that relax a cluster, with the search for lower states (first steps chosen on PET-MAD-S v1.6.0, corrected to them), in the DFT code (123 atoms): 31 s on one H100."]}